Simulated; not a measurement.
{"formula": "Ca2Rh3Ir", "space_group": "P6_3/mmc", "property": "orbital make-up of the electronic states", "method": {"name": "r²SCAN, with Löwdin's projections of the states", "program": "our DFT code", "known_error": "In our tests on 61 crystals, our DFT code and VASP agreed within 0.05 eV on a centre and 1 point on a share nine times in ten, but another choice of orbitals often changes a share by 10 to 60% of itself, and typically moves a centre by 0.1 eV, or by 0.3 for an early metal's d and 0.7 for a metal's p."}, "notes": ["Our DFT code projects the states on free atoms' orbitals, made orthogonal by Löwdin's method, and our own script averages over energy, so counts and shares are approximate.", "A shell's centre is the mean energy of the middle 80% of its filled states, over all its element's atoms, and its marks are the means around their 10% and 90% points. Its count includes its share of the bonds, so a formally empty shell has one too.", "Energies are from the Fermi level, and states are counted down to −12 eV. A shell may have gaps between its marks, so its centre is a mean and needn't be a level. Weight in a distant band can pull a mark far out, and the centre too.", "Densities of states are of both spins, and are converged to about 5%, except beside narrow peaks and in dips. Those at the Fermi level are averaged over about 0.1 eV, so beside a steep edge they take in its tail.", "The rest of the states lies in shells that aren't named, such as most elements' outer s, or in no orbital, as between the atoms. Most metals' empty p shells aren't projected on, so their neighbours' counts and shares take in part of that weight.", "The empty d shell of Ca is projected on for the shares, and not for the counts.", "The d shell of Ca is wide enough to take in part of the neighbours' states, so its weight at the Fermi level can be too high.", "These states are calculated without spin–orbit coupling, which would split Ir 5d."], "caution": "The crystal's structure or ground state is in some doubt; see the notes after the results.", "values": {"filled_shells": {"Rh 4d": {"electrons_per_atom": 8.4, "centre_eV": -2.4, "lower_mark_eV": -4.3, "upper_mark_eV": -0.6}, "Ir 5d": {"electrons_per_atom": 8.1, "centre_eV": -2.66, "lower_mark_eV": -4.3, "upper_mark_eV": -0.6}}, "states_at_the_fermi_level_per_eV_per_atom": 0.62, "mean_states_per_eV_per_atom_in_ranges_from_the_fermi_level": {"−1.5 to 0 eV": 1.2, "−0.3 to 0 eV": 0.89, "0 to 0.3 eV": 0.56, "0 to 1.5 eV": 0.57}, "shares_at_the_fermi_level_percent": {"Rh 4d": 61, "Ir 5d": 19, "Ca 3d": 7, "the rest": 12}, "states_at_the_fermi_level_per_eV_per_atom_of_its_element": {"Ca 3d": 0.13, "Rh 4d": 0.76, "Ir 5d": 0.73}}, "structure": {"cell": {"a": 5.291, "c": 8.682}, "sites": [["Ca", "4f", "1/3", "2/3", 0.068], ["Rh", "6h", 0.831, 0.662, 0.25], ["Ir", "2a", 0, 0, 0]], "relaxed_in": "r²SCAN", "starting_structure": "a guess, made by putting other elements into another crystal's structure, and relaxing or resizing it with learned potentials"}, "ground_state": {"method": "r²SCAN", "program": "our DFT code", "energy_above_hull_meV_per_atom": 0, "magnetic_order": "none"}, "notes_on_the_results": {"notes": ["Within 1.5 eV of the Fermi level the density of states, per eV and atom and averaged over about 0.1 eV, is highest (1.61) at −0.85 eV. Within 1.5 eV of the Fermi level it is lowest (0.42) at +0.50 eV.", "The remaining notes are on the crystal's structure and ground state.", "Learned potentials relaxed some other structures of this formula and put them higher, and DFT didn't calculate them, so one may still be lower."]}, "run_times": {"this_property": ["Our DFT code, r²SCAN single point with density of states, 2 runs (12 atoms, 256 k-points, 1,568-point k-mesh for the density of states): 14 s each on 16 vCPUs (AMD EPYC).", "Of these, the runs added for the analysis of the shells (methods run: r²SCAN) used 3.7 vCPU-minutes.", "Of these, the runs added for the analysis of the Fermi level (methods run: r²SCAN) used 3.7 vCPU-minutes.", "A calculation may also rest on runs that weren't added for it."]}}